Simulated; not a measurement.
{"formula": "RaSrPb2O6", "space_group": "Pmc2_1", "property": "band gap", "method": {"name": "HSE06, without phonons or spin–orbit coupling, but for the values that name the coupling", "program": "dft", "known_error": "In our tests on 27 semiconductors to which it gave under 1 eV, HSE06 missed the measured gap by 0.2 eV on average."}, "notes": ["The change that spin–orbit coupling makes to the gap is from HSE06 made self-consistent with it.", "Coordinates of k are in the reciprocal axes of the conventional cell.", "The remaining notes are on the crystal's structure and ground state.", "Nearly all the compounds of Ra from which the hull is built are copies of like elements' compounds, so a missing competing phase is likelier than usual."], "structure": {"cell": {"a": 8.556, "b": 6.029, "c": 6.055}, "sites": [["Ra", "2a", 0, 0.2434, 0], ["Sr", "2b", 0.5, 0.2529, 0.0611], ["Pb", "4c", 0.2573, 0.2496, 0.5223], ["O", "2a", 0, 0.2982, 0.5212], ["O", "2b", 0.5, 0.1642, 0.4857], ["O", "4c", 0.2289, 0.0385, 0.2325], ["O", "4c", 0.3007, 0.4655, 0.8041]], "relaxed_in": "r²SCAN", "starting_structure": "a guess, made by putting other elements into another crystal's structure, with its cell estimated from like compounds, by learned potentials and a fit to DFT's volumes"}, "values": {"band_gap_eV": 0.88, "gap_type": "direct", "valence_top_at": "Γ", "conduction_bottom_at": "Γ", "least_direct_gap_eV": 0.88, "band_gap_with_spin_orbit_eV": 0.86, "least_direct_gap_with_spin_orbit_eV": 0.86}, "ground_state": {"method": "r²SCAN", "program": "dft", "energy_above_hull_meV_per_atom": 20, "band_gap_eV": 0.61, "band_gap_with_spin_orbit_eV": 0.59, "magnetic_order": "none"}, "notes_on_the_results": {"notes": ["The valence bands are as high at the zone-boundary point k = (0.5, 0, 0), to within 0.01 eV.", "The coupling changes the ground state's gap by at most a third, and on average narrows its direct gaps by under a third of the least one, so the bands are taken not to be inverted by it."]}, "run_times": {"this_property": ["HSE06 single point with band energies, 3 runs (20 atoms): from 19 s (3×3×3 k-mesh, bands at 9 k-points) to 35 s (54 k-points, bands at 8 k-points) on 32 vCPUs (AMD EPYC), summing to 81 s.", "HSE06+SOC single point with band energies (20 atoms, 36 k-points, bands at 2 k-points): 43 min on 32 vCPUs (AMD EPYC).", "Together these used 24 vCPU-hours."]}}